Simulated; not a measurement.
{"property": "how strain changes a point defect's energies", "host": "α-quartz", "formula": "SiO2", "defect": "C on a site of Si paired with Mg on a site of Si", "symbol": "C_Si–Mg_Si", "method": "Plane-wave PAW DFT, in a supercell of 144 sites with one k-point away from Γ, Gaussian smearing of 0.01 eV and no symmetry, at 0 K and without vibrations, dispersion or spin–orbit coupling. Each charge starts from its own lowest site, structure and spin, which a search of many sites, rebonded shapes and random moves had found in r²SCAN and HSE06, without strain and with an older build. HSE06 relaxed the atoms to 0.005 eV/Å without strain, and to 0.01 at each strain of the series. DD-r²SCAN and r²SCAN each moved the atoms again, without strain. Each method has its own lattice and elastic constants, and its cutoff's middle is 510 eV in HSE06, 570 eV in DD-r²SCAN and 570 eV in r²SCAN. DD-r²SCAN is a dielectric-dependent global hybrid on r²SCAN, whose 41.7% of exact exchange is the inverse of r²SCAN's optical permittivity. G₀W₀ gives only the slope of the host's gap, on r²SCAN's orbitals and lattice and among 4×4×2 k-points, and warned that its gap or screening isn't converged. Each relaxed cell was searched for lower electronic states, with an open shell's net spin held. A strained one starts from the unstrained structure and magnetic order, so another form may come lower under strain. Dipoles come from the stress less the perfect supercell's, averaged over the defect's own symmetry. Charged formation energies have Kumagai and Oba's correction, with r²SCAN's static permittivity and its slope in the strain. Their dipoles take the band edge's own slope, in place of the program's estimated offset.", "known_error": "Against measurements, and as a share of their mean size, HSE06 missed the volumes of 12 dopants in Si, Ge, GaAs and diamond by 20% on average, the pressure shifts of 16 levels in Si, Ge, GaAs and InP by 19%, and the traceless dipoles of 6 defects in Si and diamond by 26%, with every clear sign right. Most of those levels' shifts are largely the band's own. No other host was checked, and so no oxide or nitride.", "definitions": "Strain and stress are positive in tension. The conventional cell's a lies along x and its b in the plane of x and y, and tensors are listed as xx, yy, zz, yz, xz and xy. The elastic dipole is minus the formation energy's slope in the strain, with the atoms' chemical potentials fixed. The relaxation volume is that energy's slope in the pressure, where 1 Å³ is 6.24 meV/GPa. It's the crystal's change of volume at a fixed number of sites. An atom's listed neighbours are only its nearest, and may leave out bonds that are over about a tenth longer. A charged defect's values depend on where its electrons go, and have the Fermi level tied to the valence band's top unless they name the conduction band. Where a strain splits either edge, dipoles and slopes take its mean, while the series takes the highest valence state and the lowest conduction one. Under biaxial strain the crystal is a film on the named plane with a free face, and under uniaxial stress a bar along the named direction with free sides, both by linear elasticity. Planes or directions that are alike in HSE06 are listed apart where another method tells them apart. They may be alike only by chance. Otherwise that method's state has less symmetry, or a slight distortion was averaged away in HSE06, and then which of them is singled out is arbitrary. Slopes are for the printed orientation under each equivalent plane or direction. The series takes at each sign the one that lowers the energy most, as if the defect could turn. Each charge is oriented and turned by itself, so the difference of two charges' printed slopes needn't be a level's. The values hold only for the printed form and its copies under the host's symmetry. Any form on an unlike site or along an unlike bond wasn't strained, though it can lie close in energy and have slopes of the other sign.", "notes": ["In this host relaxation volumes, and the slopes that follow from them, can depend on the supercell's size. In r²SCAN a larger supercell changed 5 of 14 tested states' relaxation volumes in this host by 12 to 26%.", "A charged state's volume from the pressure series' energies is rough in this host. A level that involves a strongly relaxed state can depend on the cell. ", "By the search it can also take the charge +1 and +2, at which it wasn't strained.", "All the methods share a supercell and k-point that needn't have the host's symmetry. Where an unpaired electron has nearly equal orbitals to choose from, that can pick one or turn the dipole.", "In HSE06 even the far atoms around the charge 0 moved by a mean 0.12 Å, so its dipole probably depends on the supercell.", "In HSE06 the relaxation volume of the charge -2 is -6.0 Å³ by the energies at the two pressures, against -8.1 by the stress, so it's unsure or changes quickly with the volume."], "host_crystal": {"space_group": "P3_221", "a_b_c_Å": {"HSE06": [4.982, 4.982, 5.467], "DD-r²SCAN": [4.904, 4.904, 5.392], "r²SCAN": [4.919, 4.919, 5.416]}, "volume_per_atom_Å3": {"HSE06": 13.06, "DD-r²SCAN": 12.48, "r²SCAN": 12.61}, "bulk_modulus_GPa": {"HSE06": 32, "DD-r²SCAN": 36, "r²SCAN": 38}, "elastic_constants_in_HSE06_GPa": {"C11": 87, "C12": -3, "C13": 7, "C14": 20, "C24": -20, "C33": 94, "C44": 55, "C56": 20, "C66": 45}, "band_gap_eV": {"HSE06": 7.7, "DD-r²SCAN": 10.63, "r²SCAN": 6.61}, "gap_under_pressure_meV_per_GPa": {"HSE06": 105.0, "DD-r²SCAN": 129.0, "r²SCAN": 93.1, "G₀W₀": 77.2}, "dipole_to_add_per_unit_charge_for_the_conduction_band_in_HSE06_eV": [3.5, 3.5, 3.0, 0.0, 0.0, 0.0]}, "states": [{"charge": 0, "net_spin_μB": 0, "structure_in_HSE06": {"point_group_within_0.1_Å": "1", "in_words": "One C lies between the sites, with 3 O at 1.22 to 1.31 Å. One Mg lies between the sites, with 4 O at 1.89 to 2.10 Å. One O lies between the sites, with 1 Si at 1.57 Å and 1 Mg at 1.92 Å. A site of O, which in the perfect crystal has 2 neighbours at a mean 1.61 Å, is empty, with 1 Si at 1.78 Å from its middle. A site of O, which in the perfect crystal has 2 neighbours at a mean 1.61 Å, is empty, with 1 Si at 1.62 Å from its middle. In all, the count of empty sites is 6, and that of guests and atoms off their own sites 6. The host's other largest moves are O by 0.72 Å, O by 0.44 Å, O by 0.43 Å and O by 0.43 Å.", "nearest_atoms_Å": ["O -1.68 -0.45 -1.28", "O -0.28 1.42 0.28", "O 1.07 -1.68 0.37", "C -0.66 2.19 -0.59", "Mg -0.68 -0.52 0.35", "O 2.05 -0.83 1.03", "O -1.67 3.00 -0.41", "O -0.07 2.26 -1.75", "Si -2.06 -1.22 -2.60", "Si 1.72 -2.87 -0.67", "O -0.77 -1.04 2.17", "O 2.89 0.23 3.53", "O -2.75 -2.65 -2.17", "O -0.05 -6.27 -1.70"]}, "Bader_charges_and_volumes_in_HSE06": "C +2.45 e and 2.9 Å³; Mg +1.77 e and 5.5 Å³; O -1.66 e and 21.9 Å³; the perfect host's O -1.68 e and 18.2 Å³; the perfect host's Si +3.35 e and 2.7 Å³", "elastic_dipole_eV": {"HSE06": [3.6, 6.1, -13.3, -6.3, -5.8, -3.9], "DD-r²SCAN": [1.1, 6.3, -12.5, -6.4, -6.6, -4.1], "r²SCAN": [0.3, 6.8, -10.5, -5.8, -6.5, -3.7]}, "relaxation_volume_Å3": {"HSE06": -1.9, "DD-r²SCAN": -4.0, "r²SCAN": -1.1}, "slopes_of_the_formation_energy": {"meV_per_%_of_biaxial_strain": {"(0 0 1)": {"HSE06": -116, "DD-r²SCAN": -94, "r²SCAN": -96}}, "meV_per_%_of_strain_under_uniaxial_stress": {"[1 0 0]": {"HSE06": -66, "DD-r²SCAN": -36, "r²SCAN": -23}, "[1 1 0]": {"HSE06": -34, "DD-r²SCAN": -25, "r²SCAN": -31}, "[0 1 0]": {"HSE06": -67, "DD-r²SCAN": -59, "r²SCAN": -66}}}}, {"charge": -1, "net_spin_μB": 1, "structure_in_HSE06": {"point_group_within_0.04_Å": "1", "in_words": "One Mg has 3 O at 1.87 to 1.88 Å and 1 O at 2.04 Å, and lies 0.22 Å from a site of Si, which in the perfect crystal has 4 neighbours at a mean 1.61 Å. One C lies between the sites, with 3 O at 1.21 to 1.32 Å. A site of Si, which in the perfect crystal has 4 neighbours at a mean 1.61 Å, is empty, with 1 O at 1.34 Å, 1 O at 1.53 Å and 2 O at 1.72 to 1.80 Å from its middle. The host's other largest moves are O by 0.65 Å, O by 0.61 Å, O by 0.44 Å and O by 0.38 Å. The largest moments, in μB, are 0.87 on O.", "nearest_atoms_Å": ["C 1.06 -0.30 -0.39", "Mg -1.71 0.00 1.08", "O 0.23 -0.14 0.48", "O 2.30 0.13 -0.27", "O 0.79 -0.92 -1.51", "O 0.21 1.90 -1.52", "O -2.31 -1.64 1.77", "O -1.65 1.28 2.44", "O -2.77 0.59 -0.35"]}, "Bader_charges_and_volumes_in_HSE06": "Mg +1.76 e and 5.1 Å³; C +2.44 e and 2.7 Å³", "elastic_dipole_eV": {"HSE06": [0.6, 7.8, 0.4, -3.9, 2.4, 1.5], "DD-r²SCAN": [0.5, 7.8, 0.3, -3.9, 2.6, 1.3], "r²SCAN": [0.7, 7.4, 0.5, -3.3, 2.6, 0.9]}, "relaxation_volume_Å3": {"HSE06": 15.5, "DD-r²SCAN": 13.6, "r²SCAN": 12.9}, "relaxation_volume_with_the_Fermi_level_at_the_conduction_band_Å3": {"HSE06": -1.4, "DD-r²SCAN": -7.1, "r²SCAN": -2.0}, "slopes_of_the_formation_energy": {"meV_per_%_of_biaxial_strain": {"(0 0 1)": {"HSE06": -83, "DD-r²SCAN": -82, "r²SCAN": -80}}, "meV_per_%_of_strain_under_uniaxial_stress": {"[1 0 0]": {"HSE06": -17, "DD-r²SCAN": -9, "r²SCAN": -6}, "[1 1 0]": {"HSE06": -57, "DD-r²SCAN": -51, "r²SCAN": -48}, "[0 1 0]": {"HSE06": -45, "DD-r²SCAN": -45, "r²SCAN": -46}}}}, {"charge": -2, "net_spin_μB": 0, "structure_in_HSE06": {"point_group_within_0.1_Å": "1", "in_words": "One Mg has 4 O at 1.89 to 1.94 Å, and lies 0.26 Å from a site of Si, which in the perfect crystal has 4 neighbours at a mean 1.61 Å. One C has 1 O at 1.27 Å and 3 O at 1.43 to 1.44 Å, and lies 0.19 Å from a site of Si, which in the perfect crystal has 4 neighbours at a mean 1.61 Å. The host's other largest moves are O by 0.58 Å, O by 0.41 Å, O by 0.40 Å and O by 0.31 Å.", "nearest_atoms_Å": ["Mg 0.46 -1.16 -0.88", "C -0.52 1.12 0.88", "O -0.54 0.30 -0.09", "O 0.77 1.38 1.44", "O -1.01 2.42 0.51", "O -1.31 0.69 2.01", "O 1.61 -1.88 0.44", "O -0.64 -2.52 -1.62", "O 1.54 -0.57 -2.33"]}, "Bader_charges_and_volumes_in_HSE06": "Mg +1.76 e and 5.0 Å³; C +2.28 e and 2.3 Å³", "elastic_dipole_eV": {"HSE06": [-5.7, 3.8, -3.4, -0.1, 0.0, 1.6], "DD-r²SCAN": [-5.2, 3.7, -3.5, -0.4, 0.1, 1.5], "r²SCAN": [-4.7, 3.8, -3.0, -0.2, 0.2, 1.3]}, "relaxation_volume_Å3": {"HSE06": -8.1, "DD-r²SCAN": -6.9, "r²SCAN": -4.9}, "relaxation_volume_with_the_Fermi_level_at_the_conduction_band_Å3": {"HSE06": -41.8, "DD-r²SCAN": -48.2, "r²SCAN": -34.7}, "slopes_of_the_formation_energy": {"meV_per_%_of_biaxial_strain": {"(0 0 1)": {"HSE06": 13, "DD-r²SCAN": 10, "r²SCAN": 2}}, "meV_per_%_of_strain_under_uniaxial_stress": {"[1 0 0]": {"HSE06": 55, "DD-r²SCAN": 54, "r²SCAN": 50}, "[1 1 0]": {"HSE06": -32, "DD-r²SCAN": -35, "r²SCAN": -36}, "[0 1 0]": {"HSE06": -4, "DD-r²SCAN": -7, "r²SCAN": -11}}}}], "levels": [{"transition": "(0/-1)", "above_the_valence_band_eV": {"HSE06": 2.36, "DD-r²SCAN": 3.79, "r²SCAN": 1.46}, "growth_of_its_distance_from_the_valence_band_meV_per_GPa": {"HSE06": 109, "DD-r²SCAN": 110, "r²SCAN": 88}, "growth_of_its_distance_from_the_conduction_band_meV_per_GPa": {"HSE06": -4, "DD-r²SCAN": 19, "r²SCAN": 5}}, {"transition": "(-1/-2)", "above_the_valence_band_eV": {"HSE06": 3.43, "DD-r²SCAN": 5.19, "r²SCAN": 2.47}, "growth_of_its_distance_from_the_valence_band_meV_per_GPa": {"HSE06": -147, "DD-r²SCAN": -127, "r²SCAN": -111}, "growth_of_its_distance_from_the_conduction_band_meV_per_GPa": {"HSE06": 252, "DD-r²SCAN": 256, "r²SCAN": 204}}], "agreement_of_the_methods": "Each of the defect's volumes and slopes has 3 methods. Of the 21 that aren't close to zero, they differ on the sign of 1 (the shift of (0/-1) from the conduction band), and their range is a median 25% of the largest size. They agree on the order of the charges' volumes.", "series_in_HSE06": {"hydrostatic_pressure": {"volume_change_%": [-1.5, 0.0, 1.5], "pressure_GPa": [0.52, 0.0, -0.45], "band_gap_eV": [7.754, 7.702, 7.649], "charge_0": {"change_in_formation_energy_meV": [-7, 0, 7], "mean_distance_from_C_to_its_3_nearest_O_Å": [1.277, 1.277, 1.277], "mean_distance_from_Mg_to_its_4_nearest_O_Å": [1.972, 1.972, 1.974]}, "charge_-1": {"change_in_formation_energy_meV": [46, 0, -49], "mean_distance_from_Mg_to_its_4_nearest_O_Å": [1.912, 1.915, 1.918], "mean_distance_from_C_to_its_3_nearest_O_Å": [1.279, 1.279, 1.279]}, "charge_-2": {"change_in_formation_energy_meV": [-20, 0, 15], "mean_distance_from_Mg_to_its_4_nearest_O_Å": [1.908, 1.91, 1.911], "mean_distance_from_C_to_its_1_nearest_O_Å": [1.269, 1.268, 1.266]}, "(0/-1)_above_the_valence_band_eV": [2.408, 2.355, 2.3], "(-1/-2)_above_the_valence_band_eV": [3.364, 3.431, 3.495]}, "biaxial_strain_on_(0 0 1)": {"strain_%": [-2.0, -1.0, 0.0, 1.0, 2.0], "stress_GPa": [-1.82, -0.88, 0.0, 0.78, 1.53], "volume_change_per_unit_strain": 1.85, "band_gap_eV": [7.834, 7.768, 7.702, 7.633, 7.55], "rise_of_the_valence_top_beyond_its_mean_slope_meV": [-1, -1, 0, 4, 21], "charge_0": {"change_in_formation_energy_meV": [171, 101, 0, -128, -255], "mean_distance_from_C_to_its_3_nearest_O_Å": [1.278, 1.277, 1.277, 1.277, 1.277], "mean_distance_from_Mg_to_its_4_nearest_O_Å": [1.984, 1.976, 1.972, 1.973, 1.978]}, "charge_-1": {"change_in_formation_energy_meV": [150, 79, 0, -88, -194], "mean_distance_from_Mg_to_its_4_nearest_O_Å": [1.906, 1.911, 1.915, 1.92, 1.924], "mean_distance_from_C_to_its_3_nearest_O_Å": [1.279, 1.279, 1.279, 1.279, 1.28]}, "charge_-2": {"change_in_formation_energy_meV": [-24, -11, 0, 2, -22], "mean_distance_from_Mg_to_its_4_nearest_O_Å": [1.906, 1.908, 1.91, 1.911, 1.913], "mean_distance_from_C_to_its_1_nearest_O_Å": [1.27, 1.269, 1.268, 1.266, 1.264]}, "(0/-1)_above_the_valence_band_eV": [2.334, 2.333, 2.355, 2.395, 2.416], "(-1/-2)_above_the_valence_band_eV": [3.256, 3.341, 3.431, 3.521, 3.603]}, "uniaxial_stress_along_[1 0 0]_unless_another_is_named": {"strain_%": [-1.0, 0.0, 1.0], "stress_GPa": [-0.8, 0.0, 0.8], "volume_change_per_unit_strain": 0.89, "band_gap_eV": [7.733, 7.702, 7.657], "rise_of_the_valence_top_beyond_its_mean_slope_meV": [0, 0, 13], "charge_0": {"direction": ["[1 1 0]", null, "[0 1 0]"], "change_in_formation_energy_meV": [33, 0, -66], "mean_distance_from_C_to_its_3_nearest_O_Å": [1.277, 1.277, 1.277], "mean_distance_from_Mg_to_its_4_nearest_O_Å": [1.973, 1.972, 1.977]}, "charge_-1": {"direction": ["[1 0 0]", null, "[1 1 0]"], "change_in_formation_energy_meV": [16, 0, -73], "mean_distance_from_Mg_to_its_4_nearest_O_Å": [1.912, 1.915, 1.917], "mean_distance_from_C_to_its_3_nearest_O_Å": [1.279, 1.279, 1.279]}, "charge_-2": {"direction": ["[1 0 0]", null, "[1 1 0]"], "change_in_formation_energy_meV": [-51, 0, -62], "mean_distance_from_Mg_to_its_4_nearest_O_Å": [1.911, 1.91, 1.911], "mean_distance_from_C_to_its_1_nearest_O_Å": [1.268, 1.268, 1.267]}, "(0/-1)_above_the_valence_band_eV": [2.338, 2.355, 2.348], "(-1/-2)_above_the_valence_band_eV": [3.364, 3.431, 3.441]}}, "run_times": ["HSE06 relaxation and search for lower states of the perfect supercell, in the DFT code (144 atoms): 24 s on one H200.", "HSE06 relaxation and search for lower states, in the DFT code, 3 runs (144 atoms): 27 to 39 s each on one H100.", "HSE06 relaxations and searches for lower states under strain of the perfect supercell, in the DFT code, 2 runs (144 atoms): 36 to 37 s each on one H100.", "HSE06 relaxations and searches for lower states under strain of the perfect supercell, in the DFT code, 3 runs (144 atoms): 38 to 68 s each on one H200.", "HSE06 relaxations and searches for lower states under strain, in the DFT code, 3 runs (144 atoms): 152 to 203 s each on one H100.", "DD-r²SCAN relaxation and search for lower states of the perfect supercell, in the DFT code (144 atoms): 47 s on one H200.", "DD-r²SCAN relaxation and search for lower states, in the DFT code, 3 runs (144 atoms): 49 to 55 s each on one H100.", "r²SCAN relaxation and search for lower states of the perfect supercell, in the DFT code (144 atoms): 97 s on 8 vCPUs (AMD EPYC).", "r²SCAN relaxation and search for lower states, in the DFT code, 3 runs (144 atoms): 144 to 342 s each on 8 vCPUs (AMD EPYC 9755)."]}